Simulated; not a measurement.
{"film": "amorphous In–Ga–Zn oxide (In:Ga:Zn = 3:1:1)", "defect": "one added F", "series": "Added F atoms in amorphous In–Ga–Zn oxide (In:Ga:Zn = 3:1:1), from site to site", "method": "Plane-wave PAW DFT in our DFT code, at the one k-point (¼, ¼, ¼) and at the film's own fixed lattice. r²SCAN found the structures, with the middle of a smooth cutoff at 330 eV in the searches and then at 540 eV. HSE06, DD-PBE0 and HISS are single points at those structures, at 510 eV. DD-PBE0 has 1/ε∞ = 0.26 of exact exchange, by the film's calculated ε∞, and HISS is a double range-separated hybrid. An even number of electrons was relaxed without spin, and then tested for a lower magnetic state in r²SCAN, but not in the hybrids. \"HSE06, relaxed\" is no single point, but has each structure converged again in HSE06. At each charge DFT relaxed starting structures about the site. Where a first round of those gave a form of the wanted sort, with an even number of electrons, a learned potential proposed more. The lowest form of that sort was taken, which needn't be the lowest in the cell. Where hops were searched, it then settled, step by step, into any lower minimum that it reaches with its charge kept, either over less than 0.2 eV or, if that minimum is no hop away, by a way no higher than its lowest hop. The film wasn't annealed about it. Only the ion F⁻ was searched, between the film's atoms or in the place of an O that it pushes out. The first starts lay within about 3.5 Å of the chosen O, and were followed wherever they relaxed to. A hop moves the defect by over 1.5 Å, or changes which anions are bonded to each other. It keeps its charge all the way, and in r²SCAN has a barrier back of at least 0.15 eV. Ways on which the charge leaves for a band weren't aimed at, and don't count. A move of under 2.5 Å counts only if the ion both loses a metal and gains one. Changing places with an O was hardly searched. A hop may only cross the void that it's in, and leaving that can take several times as much, so the lowest doesn't show how mobile it is. A hop's barrier is r²SCAN's highest saddle over the start, with no zero-point energy or correction for images. Where it has several, those within 0.1 eV of that one were tested too, and some lower ones, as where its prefactor is large. Its rate adds the waiting time over any of them that lengthens the wait by a quarter or more in some method. An untested one may still be the slowest. A rate is along that one way, and counts no time in any minimum but the start. A hop's end may fall further. A single hop may be undone, so these aren't the activation energies of diffusion. Climbing-image nudged elastic bands (NEBs) ran towards the likeliest neighbouring minima. A saddle was sought at each hump, and any that converged was relaxed down both sides, until saddles, or NEBs with no hump, joined the two ends, or a few rounds had run. The lowest hops found are given, with each sort of end in turn. Rates are from harmonic transition-state theory with quantum modes and no thermal expansion, times Skodje and Truhlar's tunnelling factor for a parabolic barrier. A prefactor is one saddle's rate divided by exp(−barrier/kT), so it includes the zero-point energy, which the barrier leaves out. Every method's rate has r²SCAN's prefactor, in which any other mode within 15 cm⁻¹ of zero counts as 15. The modes are the whole cell's, at the lower cutoff. Structures and charges are r²SCAN's. A way that was still unjoined after a few rounds of NEBs was dropped, unless those put it under every joined hop, in which case more were run. In, Ga and Zn count as bonded to O, F or N within 2.65, 2.35 and 2.5 Å, and to Cl within 0.35 more. Two anions are bonded within 2.1 Å, or 2.3 with Cl. A metal's count of O leaves out an added O₂. Its bond to O is broken or made if it passes that length by 0.15 Å on both sides.", "film's_making": "The film is modelled by 8 cubic, periodic and stoichiometric cells of 168 atoms, with no surface and no hydrogen of their own. A learned potential cooled each from a melt, at 10 K/ps from 1,900 to 700 K, at no pressure. r²SCAN relaxed the cells to zero pressure, though a cube keeps a shear stress of about 1 GPa, and aged them: it put a vacancy (neutral, and +2) or a proton at each O, or a hydride beside each metal atom, relaxed, undid that and relaxed again, and kept any form that was over 0.04 eV lower with no O–O or metal–metal bond. A wider search can still find lower ones. A sputtered or ALD film isn't made so, and its structure may differ.", "known_errors": "At 14 sites of seven such defects in two compositions, r²SCAN's search was repeated with about twice the starts and paths. Two, of F and Cl in an O's place, found lower starts and hadn't ended. Of the others' 14 lowest barriers, eight stayed within 0.05 eV, and six fell, by 3 to 23%, so a lower hop is often missed. Converged again in cells four times as large, in r²SCAN at the lower cutoff, 13 barriers moved by 0.06 eV (root mean square; 4% of their mean), and one of them by about 20%. Another, which moves 26 atoms, didn't converge there. At the same structures, 94 r²SCAN barriers, none of them O₂'s, differed in VASP by 0.05 eV (root mean square; 4% of their mean), and the oxide ion's by 9%. Against the RPA at the same structures, 131 barriers of F, Cl, N₂ and the oxide ion differed by 8% in r²SCAN, 4% in HSE06, 5% in DD-PBE0 and 14% in HISS (root mean squares, over their mean of 1.3 eV). These defects' prefactors weren't tested, and nor was the harmonic approximation.", "lab_check": "We know of no measured barrier or rate that is surely this defect's, so these values are unchecked.", "cell": {"atoms": "In42 Ga14 Zn14 O98", "side_Å": 13.04, "film's_density_g/cm³": 6.27}, "site": "cell 6, site 84, an O that was chosen at random, apart from its cell's others", "charges": [{"charge": "−1", "start": {"it_is": "a fluoride ion", "its_anions": [{"atom": "F", "its_metals_(and_how_many_O_each_has)": "In at 2.11 Å (5 O), In at 2.30 Å (6 O)", "Bader_charge_e": -0.8}]}, "search": "21 relaxations at neighbouring places, 20 NEBs and 21 saddles, some of which may be the same", "hops": [{"hop": "F moves to another place", "its_move_Å": 4.07, "its_metals": {"kept": "none", "lost": "In2", "gained": "InGa"}, "saddles_on_the_way": 2, "film's_change": {"furthest_move": "F by 4.07 Å", "move_over_0.5_Å": "1 F and 4 O", "bonds_broken": "2 In–O", "bonds_made": "1 Ga–O"}, "saddle": {"its_unstable_mode_moves_most": "F", "its_anions": [{"atom": "F", "its_metals_(and_how_many_O_each_has)": "Ga at 2.00 Å (5 O), In at 2.30 Å (4 O)", "Bader_charge_e": -0.82}], "atoms_within_3.5_Å_of_the_moving_F_xyz": "F 0.00 0.00 0.00; Ga -0.39 1.63 1.09; In 1.32 1.14 -1.50; O -0.31 0.25 -2.41; O -0.67 0.26 2.41; O 1.47 1.73 1.19; O -0.30 2.46 -0.81; O 1.74 -1.84 0.67; O -2.38 1.31 0.65; In -2.02 1.36 -1.59; In 0.27 -1.84 2.25; In 2.64 -0.05 1.33; Ga -2.41 -0.34 1.69; O -1.72 -2.13 1.47; O 3.26 1.01 -0.74", "imaginary_wavenumber_cm⁻¹": 78}, "end": {"it_is": "a fluoride ion", "its_anions": [{"atom": "F", "its_metals_(and_how_many_O_each_has)": "Ga at 2.10 Å (5 O), In at 2.20 Å (5 O)", "Bader_charge_e": -0.81}]}, "end_over_the_start_eV": {"r²SCAN": 0.13, "HSE06": 0.29, "DD-PBE0": 0.31, "HISS": 0.57, "HSE06, relaxed": 0.27}, "barrier_eV": {"r²SCAN": 1.1, "HSE06": 1.29, "DD-PBE0": 1.31, "HISS": 1.62, "HSE06, relaxed": 1.27}, "barrier's_range_across_methods": {"eV": 0.52, "percent_of_their_mean": 39}, "zero-point_change_eV": -0.08, "other_saddles_that_slow_it": [{"over_r²SCAN's_highest_eV": {"r²SCAN": -0.07, "HSE06": -0.06, "DD-PBE0": -0.06, "HISS": -0.07}, "imaginary_wavenumber_cm⁻¹": 44, "zero-point_change_eV": -0.07, "prefactor_THz": {"100 °C": 60.0, "250 °C": 45.0, "400 °C": 40.0}}], "rates": {"100 °C": {"prefactor_THz": 120.0, "log10_of_the_rate_per_second": {"r²SCAN": -0.9, "HSE06": -3.4, "DD-PBE0": -3.8, "HISS": -7.9, "HSE06, relaxed": -3.2}, "range_in_decades": 7.0}, "250 °C": {"prefactor_THz": 87.0, "log10_of_the_rate_per_second": {"r²SCAN": 3.2, "HSE06": 1.4, "DD-PBE0": 1.1, "HISS": -1.8, "HSE06, relaxed": 1.6}, "range_in_decades": 5.0}, "400 °C": {"prefactor_THz": 76.0, "log10_of_the_rate_per_second": {"r²SCAN": 5.5, "HSE06": 4.0, "DD-PBE0": 3.8, "HISS": 1.6, "HSE06, relaxed": 4.2}, "range_in_decades": 3.9}}, "notes": ["Its rates count the other saddle given too, while the barrier and the prefactor beside them are those of r²SCAN's highest alone. A height over it is from single points at both saddles, as the search left them, with spin tested only at a narrow gap. Relaxed HSE06 takes HSE06's."]}, {"hop": "F moves to another place", "its_move_Å": 3.59, "its_metals": {"kept": "In", "lost": "In", "gained": "InGaZn"}, "saddles_on_the_way": 1, "film's_change": {"furthest_move": "F by 3.59 Å", "move_over_0.5_Å": "1 F and 3 O", "bonds_made": "1 In–O and 1 Zn–O"}, "saddle": {"its_unstable_mode_moves_most": "F", "its_anions": [{"atom": "F", "its_metals_(and_how_many_O_each_has)": "Ga at 1.95 Å (4 O), In at 2.16 Å (6 O)", "Bader_charge_e": -0.8}], "atoms_within_3.5_Å_of_the_moving_F_xyz": "F 0.00 0.00 0.00; Ga 0.41 -1.40 -1.29; In 1.01 1.70 -0.88; O 0.66 1.78 1.39; O 0.36 0.22 -2.37; O -1.05 -2.20 -0.41; Ga -2.41 -0.89 -0.44; O -2.55 0.62 0.66; O 1.99 -1.84 -0.34; Zn 1.24 0.32 2.44; O 0.40 -1.30 2.47; In -1.35 2.18 1.45; In 0.58 -2.86 1.15; O -0.68 3.09 -0.77; O 2.93 0.75 -1.61; O -2.54 -0.44 -2.31", "imaginary_wavenumber_cm⁻¹": 63}, "end": {"it_is": "a fluoride ion", "its_anions": [{"atom": "F", "its_metals_(and_how_many_O_each_has)": "In at 2.09 Å (5 O), Ga at 2.10 Å (4 O), In at 2.23 Å (5 O), Zn at 2.34 Å (4 O)", "Bader_charge_e": -0.8}]}, "end_over_the_start_eV": {"r²SCAN": 0.98, "HSE06": 1.02, "DD-PBE0": 1.04, "HISS": 1.18, "HSE06, relaxed": 0.97}, "barrier_eV": {"r²SCAN": 1.21, "HSE06": 1.39, "DD-PBE0": 1.41, "HISS": 1.71, "HSE06, relaxed": 1.38}, "barrier's_range_across_methods": {"eV": 0.5, "percent_of_their_mean": 35}, "zero-point_change_eV": -0.09, "rates": {"100 °C": {"prefactor_THz": 230.0, "log10_of_the_rate_per_second": {"r²SCAN": -1.9, "HSE06": -4.4, "DD-PBE0": -4.7, "HISS": -8.7, "HSE06, relaxed": -4.3}, "range_in_decades": 6.8}, "250 °C": {"prefactor_THz": 170.0, "log10_of_the_rate_per_second": {"r²SCAN": 2.6, "HSE06": 0.8, "DD-PBE0": 0.6, "HISS": -2.2, "HSE06, relaxed": 0.9}, "range_in_decades": 4.8}, "400 °C": {"prefactor_THz": 150.0, "log10_of_the_rate_per_second": {"r²SCAN": 5.1, "HSE06": 3.7, "DD-PBE0": 3.6, "HISS": 1.4, "HSE06, relaxed": 3.8}, "range_in_decades": 3.8}}}], "barriers_of_the_other_hops_that_were_found,_in_r²SCAN_at_the_lower_cutoff_eV": [1.25, 1.29, 1.39, 1.44, 1.6]}], "note_on_the_runs": "A run of rough relaxations has up to four, with the time of all and the steps of the longest.", "run_times": ["rough r²SCAN relaxations of a search, in our DFT code, 6 runs (169 atoms): 118 to 2,005 s each on 4 vCPUs (AMD EPYC, Intel Xeon).", "rough r²SCAN bands, with their saddles and descents, in our DFT code, 20 runs (169 atoms): 373 to 5,115 s each on 4 vCPUs (AMD EPYC, Intel Xeon).", "r²SCAN saddle search and single point, in our DFT code, 2 runs (169 atoms): 295 to 704 s each on 8 vCPUs (AMD EPYC, Intel Xeon).", "single points in HSE06, DD-PBE0, HISS, with the search for lower states, in our DFT code, 4 runs (169 atoms): 40 to 54 s each on one H100.", "HSE06 saddle search and single point, in our DFT code, 2 runs (169 atoms): 33 to 34 s each on one H100.", "r²SCAN relaxation and single point, in our DFT code, 2 runs (169 atoms): 252 to 505 s each on 8 vCPUs (AMD EPYC, Intel Xeon).", "HSE06 relaxation and single point, in our DFT code, 2 runs (169 atoms): 24 to 27 s each on one H100.", "the whole cell's rough r²SCAN force constants, by finite differences, in our DFT code, 4 runs (169 atoms): 203 to 213 s each on one H100.", "single points in r²SCAN, HSE06, DD-PBE0, HISS, with the search for lower states, in our DFT code, 2 runs (169 atoms): 43 to 66 s each on one H100."]}